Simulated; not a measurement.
{"film": "amorphous In–Ga–Zn oxide (In:Ga:Zn = 1:4:1)", "defect": "one H in an oxygen vacancy", "series": "Single H atoms in oxygen vacancies in amorphous In–Ga–Zn oxide (In:Ga:Zn = 1:4:1), from site to site", "method": "Plane-wave PAW DFT in our DFT code, at the one k-point (¼, ¼, ¼) and at the film's own fixed lattice. r²SCAN found the structures, with the middle of a smooth cutoff at 330 eV in the searches and then at 540 eV. HSE06, DD-PBE0 and HISS are single points at those structures, at 510 eV. DD-PBE0 has 1/ε∞ = 0.294 of exact exchange, by the film's calculated ε∞, and HISS is a double range-separated hybrid. An even number of electrons was relaxed without spin, and then tested for a lower magnetic state in r²SCAN, but in the hybrids only at saddles with a narrow gap. \"HSE06, relaxed\" is no single point, but has each structure converged again in HSE06. At each charge DFT relaxed starting structures about the site, and for a full shell that stayed there a learned potential proposed more. The lowest form at the site was taken, which needn't be the lowest in the cell. Where hops were searched, it then settled, step by step, into any lower minimum that it reaches with its electrons kept, either over less than 0.2 eV or, if that minimum is no hop away, by a way no higher than its lowest hop. Values are for the settled form unless they say otherwise. Only forms with the H on metal were searched, and a hydroxyl beside trapped electrons may lie lower. Further electrons count as the defect's if a metal within 4.2 Å of the H has a good share of them, so their trap may be a new bond beside it. Some starts at −1 moved metals or an O by 1 to 3 Å to make room for one, and how fast such a form arises is unknown. The learned potential followed up only the first round of those starts, and only where that gave a new or lower form. A hop moves an O or H by over 1.5 Å to another site, or changes what an H is bonded to. It keeps any trapped electrons at every minimum and saddle on its way, and in r²SCAN has a barrier back of at least 0.15 eV. Its barrier is r²SCAN's highest saddle over the start, with no zero-point energy or correction for images. Where it has several, those within 0.1 eV of that one were tested too, and some lower ones, as where its prefactor is large. Its rate adds the waiting time over any of them that lengthens the wait by a quarter or more in some method. An untested one may still be the slowest. A rate is along that one way, and counts no time in any minimum but the start. A hop's end may fall further. A single hop may be undone, so these aren't the activation energies of diffusion. Climbing-image nudged elastic bands (NEBs) ran towards the likeliest neighbouring minima. A saddle was sought at each hump, and any that converged was relaxed down both sides, until saddles, or NEBs with no hump, joined the two ends, or a few rounds had run. The lowest hops found are given, with each sort of end in turn. Rates are from harmonic transition-state theory with quantum modes and no thermal expansion, times Skodje and Truhlar's tunnelling factor for a parabolic barrier. A prefactor is one saddle's rate divided by exp(−barrier/kT), so it includes the zero-point energy, which the barrier leaves out. Every method's rate has r²SCAN's prefactor, in which any other mode within 15 cm⁻¹ of zero counts as 15. The modes are the whole cell's, at the lower cutoff. Structures and charges are r²SCAN's. In, Ga and Zn count as bonded to O within 2.65, 2.35 and 2.5 Å, and to H within 2.45, 2.2 and 2.25. A bond to O is broken or made if it passes that by 0.15 Å on both sides. Coordinates are in Å from the O, the vacant site, the H or the middle of two H.", "film's_making": "The film is modelled by 8 cubic, periodic and stoichiometric cells of 174 atoms, with no surface and no hydrogen of their own. A learned potential cooled each from a melt, at 10 K/ps from 1,900 to 700 K, at no pressure. r²SCAN relaxed the cells to zero pressure, though a cube keeps a shear stress of about 1 GPa, and aged them: it put a vacancy (neutral, and +2) or a proton at each O, or a hydride beside each metal atom, relaxed, undid that and relaxed again, and kept any form that was over 0.04 eV lower with no O–O or metal–metal bond. A wider search can still find lower ones. A sputtered or ALD film isn't made so, and its structure may differ.", "known_errors": "At 34 sites r²SCAN's search was repeated with twice the effort and another seed. Of their 50 lowest barriers, 37 stayed within 0.05 eV. The rest moved by a median of 24%, and three several-fold, mostly as the defect began in another form. At the full cutoff and with opposite finite differences, 12 hops' r²SCAN prefactors moved by 0.08 of a decade (root mean square; 20%), but the harmonic approximation itself wasn't tested. Converged again in cells eight times as large, in r²SCAN at the lower cutoff, 61 barriers moved by 0.10 eV (root mean square; 12% of their mean), and most where the defect rearranges the film widely. Nine more had saddles whose filled level lay over r²SCAN's conduction edge or within 0.3 eV of it, and at least four of those ionised. Even with their electrons kept at the defect, the nine fell by 25% on average (17% in HSE06 at those structures), and two by over 75%. At the same structures, 31 r²SCAN barriers differed in VASP by 0.05 eV (root mean square; 6%). Against the RPA at the same structures, 36 barriers of defects with H were on average 12% lower in r²SCAN, and 7 to 8% in HSE06 and DD-PBE0, while HISS's scattered by 12%. For 24 of bare vacancies, the root mean square difference was 5% in HSE06 and DD-PBE0, 10% in r²SCAN and 14% in HISS.", "lab_check": "We found no measured barrier or rate that is known to be this defect's, so these values are unchecked. Models of films' anneals and transistors' drift that were built on like calculations have missed their tests against measurements.", "cell": {"atoms": "In12 Ga48 Zn12 O102", "side_Å": 12.87, "film's_density_g/cm³": 5.53}, "site": "cell 4, site 112 (Ga2Zn), an O that was chosen at random, apart from its cell's others", "charges": [{"charge": "+1", "start": {"vacant_O_site_in_the_perfect_film": {"its_metals_(and_how_many_O_each_has)": "Ga at 1.81 Å (4 O), Ga at 1.87 Å (4 O), Zn at 1.94 Å (4 O)", "Bader_charge_e": -1.32, "electron's_potential_energy_over_the_mean_at_O_eV": -0.27}, "hydrogen_is": "H on metal", "hydrogen": [{"nearest_O_Å": 2.563, "its_metals": "Zn at 1.62 Å (3 O), Ga at 1.68 Å (4 O)", "Bader_charge_e": -0.44}]}, "search": "48 relaxations at neighbouring places, 23 NEBs and 39 saddles", "hops": [{"hop": "from H on metal to a hydroxyl", "saddles_on_the_way": 2, "H_moves_Å": [2.33], "film's_change": {"furthest_move": "O by 1.19 Å", "move_over_0.5_Å": "2 O, 1 Zn and 1 Ga", "bonds_broken": "1 Ga–O", "bonds_made": "1 Ga–O"}, "saddle": {"its_unstable_mode_moves_most": "H", "hydrogen": [{"nearest_O_Å": 1.575, "its_metals": "Ga at 1.83 Å (3 O), Zn at 1.83 Å (3 O)", "Bader_charge_e": -0.09}], "atoms_within_3.5_Å_of_the_moving_H_xyz": "H 0.00 0.00 0.00; O -0.36 0.98 -1.17; Ga 0.93 0.44 1.51; Zn -0.37 -1.76 0.36; Ga -0.10 2.62 -0.38; O 0.43 2.24 1.38; Zn 0.71 0.73 -2.94; O -2.31 -2.08 0.50; O 2.81 0.29 1.47; O -0.44 -3.08 -1.22; O -3.17 0.23 -1.28; O 0.62 0.35 3.37; Ga -2.08 1.15 -2.56", "imaginary_wavenumber_cm⁻¹": 1015}, "end": {"hydrogen_is": "a hydroxyl", "hydrogen": [{"nearest_O_Å": 0.972, "next_O_Å": 2.64, "between_those_O_Å": 2.8, "nearest_O's_metals": "Ga at 1.89 Å (4 O), Ga at 2.22 Å (5 O), Zn at 2.27 Å (4 O)", "Bader_charge_e": 0.57}], "trapped_electrons": {"of_the_highest_filled_level": "Ga with 3 O has 22% (and gains 0.76 e), Zn with 3 O has 19% (and gains 0.48 e)", "closest_of_those_metals": "Ga–Zn at 2.54 Å, against 3.29 in the perfect film"}}, "end_over_the_start_eV": {"r²SCAN": -0.17, "HSE06": -0.21, "DD-PBE0": -0.19, "HISS": -0.14, "HSE06, relaxed": -0.22}, "barrier_eV": {"r²SCAN": 1.09, "HSE06": 1.15, "DD-PBE0": 1.21, "HISS": 1.31, "HSE06, relaxed": 1.15}, "barrier's_range_across_methods": {"eV": 0.21, "percent_of_their_mean": 18}, "repeats": [{"method": "Exact exchange with RPA correlation in our DFT code, on r²SCAN's orbitals, with a screening cutoff of 200 eV and at the same k-point and structures. The program warns of so coarse a mesh, but in one InGaZnO₄ cell a 2×2×2 one moved a level and two barriers by under 0.01 eV (about 1% of a barrier).", "barrier_eV": 1.29}], "zero-point_change_eV": -0.07, "rates": {"100 °C": {"prefactor_THz": 100.0, "log10_of_the_rate_per_second": {"r²SCAN": -0.8, "HSE06": -1.6, "DD-PBE0": -2.3, "HISS": -3.6, "HSE06, relaxed": -1.6}, "range_in_decades": 2.9, "H's_rate_over_D's": 2.9}, "250 °C": {"prefactor_THz": 47.0, "log10_of_the_rate_per_second": {"r²SCAN": 3.1, "HSE06": 2.6, "DD-PBE0": 2.0, "HISS": 1.1, "HSE06, relaxed": 2.5}, "range_in_decades": 2.0, "H's_rate_over_D's": 2.0}, "400 °C": {"prefactor_THz": 33.0, "log10_of_the_rate_per_second": {"r²SCAN": 5.3, "HSE06": 4.9, "DD-PBE0": 4.5, "HISS": 3.7, "HSE06, relaxed": 4.9}, "range_in_decades": 1.6, "H's_rate_over_D's": 1.8}}}, {"hop": "from H on metal to a hydroxyl", "saddles_on_the_way": 2, "H_moves_Å": [3.16], "film's_change": {"furthest_move": "O by 1.26 Å", "move_over_0.5_Å": "4 O and 1 Zn", "bonds_broken": "3 Ga–O and 1 Zn–O", "bonds_made": "2 Ga–O"}, "saddle": {"its_unstable_mode_moves_most": "H", "hydrogen": [{"nearest_O_Å": 1.419, "next_O_Å": 2.48, "between_those_O_Å": 2.61, "nearest_O's_metals": "Ga at 1.82 Å (4 O), Ga at 1.83 Å (5 O)", "its_metals": "Ga at 1.80 Å (3 O), Zn at 2.06 Å (3 O)", "Bader_charge_e": 0.01}], "atoms_within_3.5_Å_of_the_moving_H_xyz": "H 0.00 0.00 0.00; O 1.01 -0.68 0.73; Ga -0.13 1.79 0.13; Zn -1.52 0.20 -1.38; O 1.78 1.73 0.07; Ga -0.02 -1.94 1.57; Ga 2.55 0.00 0.01; O -0.50 1.77 2.03; O -1.70 -1.10 1.99; O -0.67 -2.81 0.01; O -1.42 -1.59 -2.38; O -1.08 2.05 -2.26; Ga -1.87 0.66 2.56; Ga -0.17 -2.93 -1.90", "imaginary_wavenumber_cm⁻¹": 1208}, "end": {"hydrogen_is": "a hydroxyl", "hydrogen": [{"nearest_O_Å": 1.02, "next_O_Å": 1.56, "between_those_O_Å": 2.57, "nearest_O's_metals": "Ga at 1.85 Å (4 O), Ga at 1.90 Å (5 O)", "Bader_charge_e": 0.64}], "trapped_electrons": {"in_a_bond_whose_level_is_mixed_with_r²SCAN's_highest_valence_state,_or_lies_under_it": "Ga with 3 O (and gains 0.73 e), Zn with 2 O (and gains 0.48 e)", "closest_of_those_metals": "Ga–Zn at 2.44 Å, against 3.29 in the perfect film"}}, "end_over_the_start_eV": {"r²SCAN": 0.07, "HSE06": 0.04, "DD-PBE0": 0.08, "HISS": 0.16, "HSE06, relaxed": 0.04}, "barrier_eV": {"r²SCAN": 1.46, "HSE06": 1.54, "DD-PBE0": 1.63, "HISS": 1.83, "HSE06, relaxed": 1.53}, "barrier's_range_across_methods": {"eV": 0.37, "percent_of_their_mean": 23}, "zero-point_change_eV": -0.12, "rates": {"100 °C": {"prefactor_THz": 27000.0, "log10_of_the_rate_per_second": {"r²SCAN": -3.3, "HSE06": -4.3, "DD-PBE0": -5.6, "HISS": -8.2, "HSE06, relaxed": -4.3}, "range_in_decades": 5.0, "H's_rate_over_D's": 3.3}, "250 °C": {"prefactor_THz": 8400.0, "log10_of_the_rate_per_second": {"r²SCAN": 1.9, "HSE06": 1.1, "DD-PBE0": 0.2, "HISS": -1.7, "HSE06, relaxed": 1.2}, "range_in_decades": 3.5, "H's_rate_over_D's": 2.1}, "400 °C": {"prefactor_THz": 5300.0, "log10_of_the_rate_per_second": {"r²SCAN": 4.8, "HSE06": 4.2, "DD-PBE0": 3.5, "HISS": 2.1, "HSE06, relaxed": 4.3}, "range_in_decades": 2.8, "H's_rate_over_D's": 1.8}}, "notes": ["Its prefactor is unusually large, as the modes are much softer at the saddle. The harmonic rate may be too high, or another of its saddles may limit it."]}, {"hop": "H moves among the metals", "saddles_on_the_way": 3, "H_moves_Å": [4.07], "film's_change": {"furthest_move": "Zn by 1.85 Å", "move_over_0.5_Å": "3 Zn and 3 O", "bonds_broken": "1 Ga–O and 3 Zn–O", "bonds_made": "1 Ga–O and 3 Zn–O"}, "saddle": {"its_unstable_mode_moves_most": "H", "hydrogen": [{"nearest_O_Å": 2.518, "its_metals": "Ga at 1.61 Å (4 O)", "Bader_charge_e": -0.44}], "atoms_within_3.5_Å_of_the_moving_H_xyz": "H 0.00 0.00 0.00; Ga -0.56 -1.51 0.10; O -2.33 -0.85 -0.46; O 1.12 -2.19 0.63; O 2.68 0.09 0.67; Ga 1.92 0.39 2.26; Ga 2.57 -1.53 -0.35; O -1.74 2.38 0.79; O -0.66 -2.51 -1.67; Zn -2.95 0.93 0.33; O -1.35 -2.21 1.74; O -0.76 0.59 -3.07; In 1.39 0.54 -2.89; O 1.96 2.17 -1.53; O 1.13 2.14 2.26; O 0.62 -0.28 3.39", "imaginary_wavenumber_cm⁻¹": 80}, "end": {"hydrogen_is": "H on metal", "hydrogen": [{"nearest_O_Å": 2.56, "its_metals": "In at 1.84 Å (5 O), Ga at 2.07 Å (5 O)", "Bader_charge_e": -0.46}]}, "end_over_the_start_eV": {"r²SCAN": 1.47, "HSE06": 1.55, "DD-PBE0": 1.63, "HISS": 1.85, "HSE06, relaxed": 1.54}, "barrier_eV": {"r²SCAN": 1.8, "HSE06": 1.91, "DD-PBE0": 2.0, "HISS": 2.17, "HSE06, relaxed": 1.91}, "barrier's_range_across_methods": {"eV": 0.37, "percent_of_their_mean": 19}, "zero-point_change_eV": -0.1, "other_saddles_that_slow_it": [{"over_r²SCAN's_highest_eV": {"r²SCAN": -0.04, "HSE06": -0.11, "DD-PBE0": -0.13, "HISS": -0.19}, "imaginary_wavenumber_cm⁻¹": 82, "zero-point_change_eV": -0.08, "prefactor_THz": {"100 °C": 330.0, "250 °C": 210.0, "400 °C": 170.0}}], "rates": {"100 °C": {"prefactor_THz": 1900.0, "log10_of_the_rate_per_second": {"r²SCAN": -9.5, "HSE06": -10.7, "DD-PBE0": -11.7, "HISS": -14.1, "HSE06, relaxed": -10.6}, "range_in_decades": 4.6, "H's_rate_over_D's": 1.2}, "250 °C": {"prefactor_THz": 1300.0, "log10_of_the_rate_per_second": {"r²SCAN": -2.8, "HSE06": -3.5, "DD-PBE0": -4.2, "HISS": -5.9, "HSE06, relaxed": -3.5}, "range_in_decades": 3.1, "H's_rate_over_D's": 1.2}, "400 °C": {"prefactor_THz": 1000.0, "log10_of_the_rate_per_second": {"r²SCAN": 0.9, "HSE06": 0.4, "DD-PBE0": -0.1, "HISS": -1.3, "HSE06, relaxed": 0.4}, "range_in_decades": 2.3, "H's_rate_over_D's": 1.1}}, "notes": ["Its prefactor is unusually large, as the modes are much softer at the saddle. The harmonic rate may be too high.", "Its rates, and H's over D's (in r²SCAN), count the other saddle given too, while the barrier and the prefactor beside them are those of r²SCAN's highest alone. A height over it is from single points at both saddles, as the search left them, with spin tested only at a narrow gap. Relaxed HSE06 takes HSE06's."]}]}], "note_on_the_runs": "A run of rough relaxations has up to four, with the time of all and the steps of the longest.", "run_times": ["rough r²SCAN relaxations of a search, in our DFT code, 17 runs (174 atoms): 485 to 1,552 s each on 4 vCPUs (AMD EPYC, Intel Xeon).", "rough r²SCAN bands, with their saddles and descents, in our DFT code, 23 runs (174 atoms): 606 to 4,152 s each on 4 vCPUs (AMD EPYC, Intel Xeon).", "r²SCAN saddle search and single point, in our DFT code, 3 runs (174 atoms): 192 to 469 s each on 8 vCPUs (AMD EPYC, Intel Xeon).", "single points in HSE06, DD-PBE0, HISS, with the search for lower states, in our DFT code, 6 runs (174 atoms): 40 to 69 s each on one H100.", "HSE06 saddle search and single point, in our DFT code, 3 runs (174 atoms): 32 to 39 s each on one H100.", "r²SCAN relaxation and single point, in our DFT code, 3 runs (174 atoms): 259 to 283 s each on 8 vCPUs (AMD EPYC).", "HSE06 relaxation and single point, in our DFT code, 3 runs (174 atoms): 27 to 31 s each on one H100.", "the whole cell's rough r²SCAN force constants, by finite differences, in our DFT code, 5 runs (174 atoms): 190 to 212 s each on one H100.", "single point with r²SCAN, then the RPA, in our DFT code, 2 runs (174 atoms): 88 to 99 s each on one H100.", "single points in r²SCAN, HSE06, DD-PBE0, HISS, with the search for lower states, in our DFT code, 2 runs (174 atoms): 45 to 68 s each on one H100."]}